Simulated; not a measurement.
{"material": "amorphous Ge₃₄Si₁₀Se₃₉.₂Te₁₆.₈", "family": "chalcogenide glasses", "design": {"Ge": 34, "As": 0, "Sb": 0, "Si": 10, "Ga": 0, "chalcogens": {"Se": 70, "Te": 30}}, "nominal_atomic_percent": {"Ge": 34, "Si": 10, "Se": 39.2, "Te": 16.8}, "method": "One small cell of this glass, which a learned potential quenched from the melt. r²SCAN-D3 in the DFT code relaxed the atoms without spin, in a cell whose volume the potential had set, and HSE06 was run on the result. A gap lies between a cell's highest filled and lowest empty levels at Γ. The gap without tail states leaves about four orbitals per hundred atoms out of each band. The formation energy is from the elements' crystals, with no correction. The quench is many orders of magnitude faster than any real melt's, and the glass has no hydrogen or pores, so a deposited film may be denser or lighter. This composition may crystallise or unmix when it is really melted. In tests r²SCAN-D3 lowered the potential's resting cells by 20 to 75 meV/atom, so the potential's structures are approximate.", "check_against_measurements": "None of these values has been checked against measurements.", "atoms_in_the_cell": {"Ge": 27, "Se": 31, "Si": 8, "Te": 13}, "shows_crystalline_order": false, "formation_energy_ev_per_atom": -0.15, "r2scan_gap_ev": 0.362, "r2scan_gap_without_tail_states_ev": 1.459, "hse06_gap_ev": 0.52, "hse06_gap_without_tail_states_ev": 1.801, "relaxation": {"converged": true, "steps": 10, "energy_change_ev": -1.218, "largest_force_left_ev_per_angstrom": 0.062}, "structure_from_the_learned_potential": {"cubic_cell_side_angstrom": 13.287, "positions_angstrom": {"Ge": [[0.29, 1.262, 6.341], [10.037, 0.321, 5.648], [0.271, 13.207, 2.951], [7.165, 3.826, 4.424], [4.771, 12.563, 12.804], [8.772, 1.407, 9.095], [1.527, 6.705, 13.209], [0.119, 4.328, 3.205], [5.195, 10.279, 2.295], [6.512, 7.766, 3.873], [11.953, 1.423, 1.773], [11.303, 3.787, 4.639], [8.445, 6.305, 6.978], [3.863, 1.567, 12.539], [5.068, 9.251, 12.109], [4.069, 4.0, 2.932], [12.683, 6.303, 9.564], [5.212, 2.886, 10.844], [9.228, 5.167, 4.892], [3.203, 7.074, 9.536], [9.397, 3.138, 12.49], [5.779, 5.498, 11.98], [3.427, 6.229, 1.678], [4.463, 2.967, 7.047], [2.812, 0.18, 2.978], [6.607, 13.281, 3.681], [0.63, 3.645, 11.024]], "Se": [[3.042, 7.981, 3.314], [11.863, 2.891, 6.808], [1.252, 6.126, 6.199], [4.437, 1.07, 8.987], [2.551, 4.902, 11.923], [8.883, 9.603, 10.726], [7.104, 8.463, 6.388], [1.724, 3.607, 8.751], [2.879, 2.205, 1.393], [10.938, 0.217, 13.272], [10.431, 12.991, 9.809], [12.515, 12.762, 5.135], [8.374, 5.522, 12.014], [12.552, 3.583, 1.0], [10.135, 6.713, 8.748], [1.646, 1.174, 11.533], [10.051, 9.788, 0.729], [6.326, 3.287, 2.252], [3.282, 8.868, 7.77], [12.815, 6.719, 2.847], [7.362, 11.68, 8.072], [13.01, 11.011, 2.155], [12.537, 10.687, 11.661], [5.561, 6.894, 0.795], [0.465, 9.434, 5.304], [5.031, 11.393, 10.782], [13.111, 8.619, 8.856], [7.286, 4.665, 8.418], [10.441, 10.102, 7.356], [0.92, 13.248, 8.238], [10.411, 3.246, 10.102]], "Si": [[1.218, 8.246, 7.106], [8.365, 10.396, 6.466], [11.663, 11.378, 0.377], [2.204, 1.475, 9.307], [1.065, 7.456, 4.337], [10.812, 9.225, 11.93], [9.371, 11.147, 9.087], [9.016, 5.053, 9.841]], "Te": [[2.481, 2.168, 5.151], [2.967, 11.329, 0.964], [11.801, 6.878, 12.099], [7.396, 1.469, 11.519], [8.75, 11.51, 4.241], [4.639, 11.678, 4.562], [8.957, 6.945, 3.084], [6.782, 1.766, 6.01], [9.867, 1.885, 3.355], [2.428, 8.745, 11.617], [5.344, 5.567, 5.218], [6.879, 12.11, 1.013], [5.83, 7.517, 10.134]]}}, "structure_relaxed_by_dft": {"cubic_cell_side_angstrom": 13.287, "positions_angstrom": {"Ge": [[0.364, 1.384, 6.474], [10.103, 0.375, 5.582], [0.401, 13.233, 2.984], [7.197, 3.732, 4.396], [4.686, 12.443, 12.835], [8.834, 1.527, 9.151], [1.539, 6.597, 0.009], [0.246, 4.533, 3.12], [4.88, 10.042, 2.32], [6.655, 7.745, 3.766], [12.077, 1.469, 1.783], [11.468, 3.821, 4.653], [8.115, 6.127, 6.843], [3.995, 1.564, 12.498], [5.048, 9.187, 12.068], [4.148, 3.782, 2.812], [12.506, 6.355, 9.342], [5.274, 3.03, 10.798], [9.288, 5.057, 4.868], [2.914, 7.289, 9.696], [9.241, 3.216, 12.642], [5.67, 5.392, 12.082], [3.437, 6.11, 1.737], [4.477, 2.846, 7.105], [3.047, 0.094, 3.012], [6.377, 13.101, 3.557], [0.803, 3.584, 11.114]], "Se": [[3.192, 7.749, 3.51], [11.818, 2.913, 6.869], [1.144, 6.249, 6.293], [4.405, 0.872, 8.698], [2.685, 4.922, 11.933], [8.952, 9.698, 10.604], [7.1, 8.555, 6.218], [1.794, 3.497, 8.789], [2.915, 2.209, 1.318], [11.146, 0.367, 13.18], [10.532, 13.062, 9.723], [12.588, 12.937, 5.141], [8.284, 5.548, 12.04], [12.458, 3.679, 1.037], [9.9, 6.727, 8.65], [1.772, 1.046, 11.515], [10.117, 9.781, 0.692], [6.478, 3.285, 2.174], [3.266, 9.037, 7.926], [12.766, 6.911, 2.884], [7.379, 11.707, 8.052], [12.687, 11.142, 2.33], [12.556, 10.759, 11.665], [5.526, 6.916, 0.837], [0.677, 9.582, 5.283], [4.83, 11.322, 10.769], [13.114, 8.668, 8.922], [7.312, 4.402, 8.48], [10.453, 10.232, 7.163], [0.763, 13.224, 8.315], [10.437, 3.315, 10.319]], "Si": [[1.257, 8.4, 7.162], [8.345, 10.506, 6.346], [11.646, 11.455, 0.359], [2.257, 1.351, 9.263], [1.063, 7.528, 4.369], [10.836, 9.276, 11.862], [9.441, 11.245, 8.984], [8.974, 5.047, 9.858]], "Te": [[2.426, 2.428, 5.205], [2.733, 11.453, 1.008], [11.676, 6.875, 11.902], [7.366, 1.484, 11.567], [8.755, 11.666, 4.122], [4.806, 11.27, 4.78], [9.101, 6.824, 3.047], [6.706, 1.643, 5.914], [9.995, 1.935, 3.372], [2.349, 8.788, 11.973], [5.637, 5.673, 5.273], [6.751, 11.634, 0.907], [5.612, 7.33, 10.152]]}}, "run_times": ["a learned potential's quench at 0.5 K/ps in LAMMPS, 4 melts to a run, 4 runs (399 to 400 atoms): 4,878 to 6,644 s each on 4 vCPUs (AMD EPYC, Intel Xeon).", "a learned potential's quench of 6 small cells in LAMMPS (79 atoms): 199 s on 4 vCPUs (AMD EPYC).", "r²SCAN-D3 relaxation, 6 runs (79 to 82 atoms): 80 to 179 s each on 16 vCPUs (AMD EPYC, Intel Xeon).", "r²SCAN-D3 single point, 6 runs (79 to 82 atoms): 8 to 17 s each on 16 vCPUs (AMD EPYC, Intel Xeon).", "HSE06 single point, 6 runs (79 to 82 atoms): 24 to 44 s each on 16 vCPUs (AMD EPYC)."]}